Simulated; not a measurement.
{"property": "segregation of a dopant, solute or vacancy to a planar fault", "host": "Al3Sc", "host_structure": "L1₂", "fault": "antiphase boundary on (1 1 1), with a shift of 1/2[1 -1 0]", "guest": "Fe on a site of Sc", "series": ["Guests on sites of Sc at the antiphase boundary on (1 1 1), with a shift of 1/2[1 -1 0] in L1₂ Al3Sc"], "definition": "A segregation energy is that of the cell with the guest at a site, less that with it at the reference, 10.6 Å from the fault's middle. A negative one means that the fault binds the guest.", "method": "r²SCAN in our DFT code, with plane waves and PAW, in a fixed periodic cell of 120 sites, in which the faults lie 24 Å apart and the guest 10.0 Å from its images. The learned potential PET-MAD, which knows no charge, relaxed 15 starts, with the guest or its neighbours pushed off each site. r²SCAN relaxed every atom, from each ideal site and from a form off it, keeping each start's symmetry. The plane waves faded out smoothly about a cutoff of 510 eV, with Gaussian smearing of 0.2 eV, and energies are taken to zero width. It was relaxed on 3×3×1 k-points, and its energy is on 7×7×2. Our DFT code's search for lower electronic states ran on each final structure, on the coarser mesh, and included magnetic ones. PBEsol and RPBE repeated the main sites as single points on r²SCAN's structures, at 390 and 390 eV. The structures were scaled by 0.996 for PBEsol and 1.013 for RPBE, which brings the pure host to that functional's own volume. As one of a random few per cent, r²SCAN's single points were repeated in VASP 6.6.1, at 520 eV and from our DFT code's moments, on the coarser mesh and with our DFT code's change to the finer one added. There is no spin–orbit coupling, and no vibration or temperature. Neighbours are listed out to 3.53 Å, or to 1.22 times the nearest one's distance if that is more.", "known_errors": "These segregation energies haven't been checked against measurements. Wider or longer cells, or denser k-meshes, moved the energies of ten substitutional solutes in nonmagnetic elemental metals by 0.005 eV (5%) on average, and at most by 0.02. Larger cells weren't tried in compounds. A search with three times the starts and no symmetry changed one of 13 cases drawn at random, none of them an interstitial, by over 0.01 eV. That was Ni in TiN, by 0.06, which can leave its site in several directions. A metal's expansion is an estimate, corrected by the finer mesh's stress and a guessed stiffness, and can differ by 0.05 Å from its relaxed structure's.", "doubts": ["Some of these results are doubtful; see the notes after them."], "segregation_energy_on_the_site_nearest_the_fault's_middle_eV": {"r2SCAN": -0.629, "PBEsol": -0.662, "RPBE": -0.553, "r2SCAN in VASP": -0.63}, "agreement": "The methods agree on the sign. They span 0.109, or 18% of their mean size.", "sites": [{"height_ang": -1.25, "segregation_energy_eV": {"r2SCAN": -0.629, "PBEsol": -0.662, "RPBE": -0.553, "r2SCAN in VASP": -0.63}, "r2SCAN": {"without_the_guest": {"neighbours_ang": "1 Al at 2.818, 2 Al at 2.831, 4 Al at 2.893, 2 Al at 2.902, 2 Al at 3.035, 1 Sc at 3.129", "bader_charge_e": 1.25}, "neighbours_ang": "1 Al at 2.633, 2 Al at 2.712, 2 Al at 2.798, 2 Al at 2.809, 2 Al at 2.870, 2 Al at 3.041, 1 Sc at 3.105", "move_off_the_site_ang": 0.08, "bader_charge_e": -0.55, "moment_muB": 2.67, "segregation_on_the_coarser_mesh_eV": -0.659}}, {"height_ang": -3.52, "segregation_energy_eV": {"r2SCAN": -0.104, "PBEsol": -0.13, "RPBE": -0.117, "r2SCAN in VASP": -0.102}, "r2SCAN": {"without_the_guest": {"neighbours_ang": "6 Al at 2.890, 3 Al at 2.907, 1 Al at 2.928, 2 Al at 2.985", "bader_charge_e": 1.28}, "neighbours_ang": "1 Al at 2.743, 2 Al at 2.754, 4 Al at 2.817, 2 Al at 2.824, 1 Al at 2.884, 2 Al at 2.997", "move_off_the_site_ang": 0.11, "bader_charge_e": -0.34, "moment_muB": 2.68, "segregation_on_the_coarser_mesh_eV": -0.099}}, {"height_ang": -5.89, "segregation_energy_eV": {"r2SCAN": 0.062}, "r2SCAN": {"without_the_guest": {"neighbours_ang": "1 Al at 2.880, 6 Al at 2.888, 2 Al at 2.891, 3 Al at 2.903", "bader_charge_e": 1.27}, "neighbours_ang": "1 Al at 2.775, 2 Al at 2.799, 2 Al at 2.812, 2 Al at 2.823, 4 Al at 2.839, 1 Al at 2.850", "move_off_the_site_ang": 0.03, "bader_charge_e": -0.29, "moment_muB": 2.75, "segregation_on_the_coarser_mesh_eV": 0.059}}, {"height_ang": -8.27, "segregation_energy_eV": {"r2SCAN": -0.089}, "r2SCAN": {"without_the_guest": {"neighbours_ang": "3 Al at 2.883, 6 Al at 2.890, 3 Al at 2.900", "bader_charge_e": 1.26}, "neighbours_ang": "2 Al at 2.800, 4 Al at 2.813, 2 Al at 2.822, 2 Al at 2.829, 2 Al at 2.836", "move_off_the_site_ang": 0.02, "bader_charge_e": -0.34, "moment_muB": 2.68, "segregation_on_the_coarser_mesh_eV": -0.08}}, {"height_ang": -10.63, "role": "the reference", "stands_at_eV": 0.0, "r2SCAN": {"without_the_guest": {"neighbours_ang": "9 Al at 2.890, 3 Al at 2.895", "bader_charge_e": 1.26}, "neighbours_ang": "3 Al at 2.809, 9 Al at 2.825", "move_off_the_site_ang": 0.01, "bader_charge_e": -0.3, "moment_muB": 2.7}}], "change_in_the_fault's_energy_for_each_percent_of_those_sites_mJ_per_m2": {"about": "It's an estimate for dilute guests spread at random, with no segregation. One part sums the energies on the 6 atomic planes of Sc nearest the fault, and is uncertain by about 3.0, from the reference alone. The other is from the fault's own stress, as each per cent changes the lattice by −0.042%, taken as alike along all axes.", "r2SCAN": -7.3, "its_parts": {"from_the_sites": -7.4, "from_the_lattice": 0.1}}, "relaxation_volume_at_the_reference_from_the_cell's_pressure_r2SCAN_ang3": -8.8, "clean_fault_r2SCAN": {"energy_mJ_per_m2": 603, "expansion_along_the_normal_ang": 0.19, "volume_for_each_site_ang3": 17.22}, "perfect_crystal_r2SCAN": {"space_group": "Pm-3m (221)", "unstrained_cell_to_which_the_indices_refer": {"a_ang": 4.087, "b_ang": 4.087, "c_ang": 4.087, "alpha": 90.0, "beta": 90.0, "gamma": 90.0}, "bulk_modulus_at_fixed_shape_and_sites_GPa": 94}, "structures_r2SCAN": {"about": "The atoms are those nearest the guest, in Å from it, with z along the fault's normal.", "cell_ang": [[8.669, -5.005, 0.0], [0.0, 10.01, 0.0], [-1.324, -0.765, 23.814]], "at_a_height_of_-1.25_ang": ["Fe 0.000 0.000 0.000", "Al 1.363 0.787 -2.111", "Al -1.479 0.777 -2.135", "Al -0.067 -1.670 -2.135", "Al 1.351 -2.440 0.226", "Al -1.437 2.390 0.226", "Al 2.798 -0.014 0.251", "Al 1.387 2.430 0.251", "Al -1.451 -2.465 0.236", "Al -2.860 -0.024 0.236", "Al 1.475 -0.793 2.539", "Al 0.051 1.673 2.539", "Sc -1.362 -0.786 2.677", "Sc 2.853 -1.722 -2.202", "Sc -0.065 3.331 -2.202", "Sc -2.982 -1.722 -2.213", "Al 0.057 -3.328 2.604", "Al -2.853 1.713 2.604", "Al 2.945 1.700 2.596", "Al 1.372 -0.870 -4.546", "Al -0.067 1.623 -4.546", "Al 4.247 0.792 -2.186", "Al 2.810 3.282 -2.186", "Al -1.497 -0.864 -4.547", "Al -2.942 3.272 -2.189", "Al 1.363 -4.184 -2.189", "Al 4.285 2.474 0.201", "Al 4.298 -2.523 0.256", "Al -0.036 4.983 0.256", "Al -2.833 -3.301 2.545"], "at_the_reference": ["Fe 0.000 0.000 0.000", "Al 0.000 -1.631 -2.287", "Al -1.412 0.816 -2.287", "Al 1.413 0.816 -2.288", "Al 1.412 -2.445 0.012", "Al -1.411 2.445 0.012", "Al -1.412 -2.446 0.012", "Al -2.824 0.000 0.012", "Al 1.413 2.446 0.011", "Al 2.825 0.000 0.011", "Al -1.411 -0.815 2.309", "Al 1.408 -0.814 2.312", "Al -0.001 1.626 2.312", "Sc -2.914 -1.683 -2.348", "Sc 2.915 -1.682 -2.348", "Sc 0.001 3.366 -2.348", "Sc 2.913 1.682 2.361", "Sc -0.003 -3.368 2.360", "Sc -2.918 1.681 2.360", "Al -1.444 -0.834 -4.691", "Al 4.322 0.831 -2.336", "Al 2.880 3.327 -2.336", "Al 1.443 -4.157 -2.336", "Al -2.878 3.328 -2.336", "Al 1.449 -0.833 -4.695", "Al 0.003 1.672 -4.695", "Al -1.445 0.834 4.707", "Al 0.000 -1.668 4.707", "Al -1.448 4.159 2.364", "Al 2.878 -3.333 2.364"]}, "notes_on_the_results": {"doubts": ["The two farthest sites differ by 0.089 eV, or 14% of the largest energy near the fault, so the reference is that uncertain."]}, "run_times": ["r²SCAN relaxation of the perfect crystal, in our DFT code (4 atoms): 14 s on 8 vCPUs (AMD EPYC).", "a search of a boundary's structures on the learned potential PET-MAD (40 atoms): 36 s on 16 vCPUs (Intel Xeon).", "r²SCAN relaxation of a fault, with single points of it and of the perfect crystal, in our DFT code (40 atoms): 307 s on 16 vCPUs (AMD EPYC).", "a search of a guest's sites and forms on the learned potential PET-MAD (120 atoms): 54 s on 16 vCPUs (Intel Xeon).", "r²SCAN runs of the wide cell without a guest, in our DFT code, 2 runs (120 atoms): 161 to 313 s each on 16 vCPUs (AMD EPYC 9755, Intel Xeon).", "r²SCAN relaxation and single point of a guest at one site, in our DFT code, 6 runs (120 atoms): 665 to 1,422 s each on 16 vCPUs (AMD EPYC, AMD EPYC 9755, Intel Xeon, Intel Xeon 6975P-C).", "r²SCAN relaxation and single point of a guest at one site, in our DFT code, 4 runs (120 atoms): 818 to 1,395 s each on 32 vCPUs (AMD EPYC 9755).", "PBEsol search for the perfect crystal's volume, in our DFT code (4 atoms): 5 s on 8 vCPUs (AMD EPYC).", "PBEsol single points on r²SCAN's structures, in our DFT code, 3 runs (120 atoms): 322 to 603 s each on 16 vCPUs (AMD EPYC 9755, Intel Xeon, Intel Xeon 6975P-C).", "RPBE search for the perfect crystal's volume, in our DFT code (4 atoms): 6 s on 8 vCPUs (AMD EPYC).", "RPBE single points on r²SCAN's structures, in our DFT code, 3 runs (120 atoms): 357 to 535 s each on 16 vCPUs (Intel Xeon, Intel Xeon 6975P-C)."]}